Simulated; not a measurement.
{"material": "Pm-3m Pd₃Sn(110) on C2 BaTi₂O₅(10-1)", "family": "metals on semiconductors and insulators", "design": {"substrate": "BaTi2O5", "film": "Pd3Sn", "fit": 1}, "method": "One abrupt interface between two stoichiometric slabs in vacuum, at 0 K, with the film strained to the substrate. Indices are on the axes of each space group's standard setting. Each crystal was relaxed beforehand in r²SCAN+rVV10 in VASP. The learned potential PET-MAD ranked its faces and endings, and with D3 chose the arrangement, and but for magnetic metals and some other magnets set the film's thinning and inner displacements and each slab's far face, which DFT holds as they are. r²SCAN+rVV10 in our DFT code (PAW, 480 eV, dipole correction) relaxed up to 6 Å on each side of the interface, and the same atoms of each slab alone, for up to three pairs of endings. The values are those of the pair with the highest work of separation less the cost of its two cuts, which is the potential's less what the bare slabs gain in DFT. Band edges are those of the unstrained bulk crystals in HSE06, plus any spin–orbit shift from r²SCAN in VASP, lined up by the atoms' potentials in each slab's middle, and followed to the interface along any field there.", "check_against_measurements": {"summary": "The barriers were compared with published measurements on 249 pairs, whatever face was measured and with a pair's two barriers related by its measured gap, and were 0.45 eV off for electrons and 0.53 for holes (root mean square), with the largest misses on wide gaps. Their differences between two substrates under one metal beat predicting none, though for electrons only narrowly without the gaps of over 5 eV, but those between two metals on one substrate didn't: they were 0.44 eV off against 0.38, though 70% of those measured at 0.2 eV or more had the right sign. The works were compared with those of 62 pairs, mostly from liquid drops on ceramics or glass and then raised by 28% (the median by which the solid metals' calculated surface energies exceed their liquids' measured surface tensions), and were 0.76 J/m² too high on average, most of all on nitrides, SiC and diamond, and their differences were worse than predicting none (1.04 against 0.54 J/m²). The dipole is unchecked. Where two metals' barriers were calculated to differ by 0.65 eV or more, the measured difference was typically a third of that, so a ranking of metals is the calculation's, and may not hold in real contacts. The 25 electron barriers that were calculated at 0.6 eV or less, with 1.5 eV or more for holes, were 0.5 eV too low on average. About a fifth of the library was added after this comparison: most of its magnets, ordered alloys and semimetals, every crystal of over 24 atoms, and those with Pr, Nd or a noble gas. Eleven electron barriers with those metals, seven of them Cr's, were then 0.77 eV off, or 0.43 without Cr on BN, which was 2.2 eV too low. Three more were stopped unfinished.", "properties": {"electron barrier": {"bar": "missed, with an error in a change of substrate of 0.63 eV, against a bar of 0.40 and 1.31 for predicting no change", "least_change_taken_as_resolved": "0.65 eV"}, "hole barrier": {"bar": "missed, with an error in a change of substrate of 0.80 eV, against a bar of 0.40 and 1.71 for predicting no change", "least_change_taken_as_resolved": "0.8 eV"}}, "failed": {"a barrier's change between two metals on one substrate": "an error of 0.44 eV, against a bar of 0.40 and 0.38 for predicting no change", "work of separation": "an error in a change of 1.04 J/m², against a bar of 0.45 and 0.54 for predicting no change"}}, "known_limit": "Against measurements of liquid metals on crystals with a gap, this method's works of separation did worse than predicting no change. They are those of ideal, clean faces, and can be many times the measured ones, above all on diamond, SiC and nitrides. Our DFT code often warns that a k-mesh, which is shifted off Γ, lacks the crystal's symmetry. For 107 bulk crystals with that warning, the HSE06 gaps were within 0.1 eV of VASP's. Its effect on the slabs is untested.", "warnings": ["Nothing tests how far the two crystals would react in time, or whether this interface could be grown. Other faces, endings or oxygen contents can give very different values."], "caution": "Some of these results are doubtful; see the notes after them.", "substrate": {"formula": "BaTi2O5", "space_group": "C2", "lattice_lengths_A": [16.893, 3.917, 9.405], "face": "(10-1)", "cells_in_the_ending": 1, "outer_planes_before_relaxing": "BaTiO₃, BaTiO₃ at 1.4 Å, TiO₂ at 1.7 Å, BaTi₂O₅ at 3.0 Å (the cut goes through a plane of BaTi₂O₅, and leaves it partly filled, with BaTiO₃)", "on_the_relaxed_bare_face": "each element's outermost atom lies at a depth of 0.0 Å for O, 0.2 Å for Ti and 0.7 Å for Ba", "hse06_gap_eV": 3.57, "r2scan_rvv10_gap_without_spin_orbit_coupling_eV": 2.47, "spin_orbit_coupling_included": true, "bare_ionisation_energy_eV": 5.82, "bare_electron_affinity_eV": 2.25}, "film": {"formula": "Pd3Sn", "space_group": "Pm-3m", "lattice_lengths_A": [3.993, 3.993, 3.993], "face": "(110)", "cells_in_the_ending": 1, "outer_planes_before_relaxing": "Pd₂, PdSn at 1.4 Å, Pd₂ at 2.8 Å", "on_the_relaxed_bare_face": "each element's outermost atom lies at a depth of 0.0 Å for Pd and 1.2 Å for Sn", "note": "The lattice lengths are the unstrained crystal's, and the bare levels the strained film's.", "bare_work_function_eV": 4.3}, "fit": "3 cells of Pd₃Sn(110) on 1 of BaTi₂O₅(10-1), with [001] along [010], in 68.1 Å² and 180 atoms; the film is strained by +2.6% and −1.9% in the plane and +0.2% along its normal", "values": {"electron_barrier_eV": 1.37, "hole_barrier_eV": 2.2, "work_of_separation_J_per_m2": 1.26, "shortest_distance_across_A": 2.09, "interface_dipole_eV": 0.69}, "standard_errors": {"work_of_separation_J_per_m2": 0.09, "electron_barrier_eV": 0.48, "hole_barrier_eV": 0.48, "interface_dipole_eV": 0.34, "shortest_distance_across_A": 0.01}, "definitions": {"electron_barrier_eV": "The substrate's conduction edge less the Fermi level.", "hole_barrier_eV": "The Fermi level less the substrate's valence edge.", "work_of_separation_J_per_m2": "The energy to part the interface into two relaxed slabs, with the film still strained.", "shortest_distance_across_A": "The shortest distance between an atom of the substrate and one of the film.", "interface_dipole_eV": "How far joining raises the film's levels against the substrate's, from where a common vacuum level puts them.", "standard_errors": "Rough allowances for tied endings, a field in a slab, charge in r²SCAN's bands or a semimetal's gap on the k-mesh. They aren't statistical, and leave out the method's own error."}, "search": ["the learned potential PET-MAD, with D3's dispersion, relaxed 96 placings of 9 pairs of endings, and has a work of separation of 1.35 J/m² for this one", "BaTi₂O₅ ends, before relaxing and in one cell of its face, in BaTiO₃, BaTiO₃ at 1.4 Å, TiO₂ at 1.7 Å, BaTi₂O₅ at 3.0 Å (the cut goes through a plane of BaTi₂O₅, and leaves it partly filled, with BaTiO₃)", "Pd₃Sn ends, before relaxing and in one cell of its face, in Pd₂, PdSn at 1.4 Å, Pd₂ at 2.8 Å"], "other_endings": ["in the same DFT with BaTi₂O₅ ending in O, BaTi₂O₄ at 1.4 Å, BaTiO₃ at 2.7 Å, TiO₂ at 3.1 Å (the cut goes through a plane of BaTi₂O₅, and leaves it partly filled, with O), which ranks 0.04 J/m² behind: electron barrier 0.41 eV, hole barrier 3.16 eV, dipole +0.01 eV and work of separation 1.08 J/m², with a bare ionisation energy of 7.46 eV for BaTi₂O₅ and Pd–O nearest across (its joined cell's furthest atom, of Pd, moved 0.32 Å; less sure, for charge in r²SCAN's own bands)", "in the same DFT with BaTi₂O₅ ending in TiO₂, BaTi₂O₅ at 1.5 Å, BaTiO₃ at 2.8 Å (the cut goes through a plane of BaTi₂O₅, and leaves it partly filled, with TiO₂), which ranks 0.15 J/m² behind: electron barrier 0.89 eV, hole barrier 2.68 eV, dipole −0.09 eV and work of separation 1.11 J/m², with a bare ionisation energy of 7.08 eV for BaTi₂O₅ and Pd–O nearest across (its joined cell's furthest atom, of Ti, moved 0.60 Å; less sure, for a field in a slab)", "another pair of endings ties with the first, in this ranking or in the potential's alone, so its values could have come first"], "bonding": "shortest distance across 2.09 Å (Pd–O, the film's atom first); contacts within 1.17 times their covalent radii and 0.7 Å of both atoms' shortest: Pd–O 4.4 per nm² at 2.09–2.17 Å, Pd–Ti 2.9 per nm² at 2.53–3.04 Å, Pd–Ba 2.9 per nm² at 2.90–3.84 Å", "structure": {"cell_A": [[3.917, 0.0, 0.0], [0.0, 17.377, 0.0], [0.0, 0.0, 50.4]], "symbols": "Ti O O O O Ti O Ti O O Ba O Ti O Ba O O Ti O Ba O O Ti O Ti O O O O Ti O Ti O O Ba O Ti O Ba O O Ti O Ba O O Ti O Ti O O O O Ti O Ti O O Ba O Ti O Ba O O Ti O Ba O O Ti O Ti O O O O Ti O Ti O O Ba O Ti O Ba O O Ti O Ba O O Ti O Ti O O O O Ti O Ti O O Ba O Ti O Ba O O Ti O Ba O O Ti O Pd Sn Pd Pd Pd Sn Pd Pd Pd Sn Pd Pd Pd Sn Pd Pd Pd Sn Pd Pd Pd Sn Pd Pd Pd Sn Pd Pd Pd Sn Pd Pd Pd Sn Pd Pd Pd Sn Pd Pd Pd Sn Pd Pd Pd Sn Pd Pd Pd Sn Pd Pd Pd Sn Pd Pd Pd Sn Pd Pd", "substrate_atoms": 120, "positions_from_the_learned_potential_A": [[1.95, 6.06, 7.32], [0.1, 6.06, 6.89], [0.05, 0.1, 7.16], [1.99, 4.81, 8.53], [2.08, 15.55, 8.02], [3.83, 16.03, 8.3], [1.99, 10.42, 8.18], [0.03, 1.43, 8.42], [1.99, 1.82, 8.4], [1.99, 7.51, 8.46], [1.98, 12.9, 8.72], [3.88, 0.01, 9.6], [1.99, 9.19, 9.32], [0.03, 3.04, 9.62], [0.01, 6.18, 10.01], [0.08, 14.66, 9.79], [0.03, 9.15, 9.87], [1.99, 3.11, 9.99], [0.04, 11.99, 10.13], [1.95, 16.59, 11.23], [2.01, 4.55, 11.27], [2.0, 10.16, 11.23], [0.05, 10.58, 11.29], [1.98, 1.9, 11.25], [3.84, 13.51, 11.4], [2.03, 13.58, 11.4], [1.99, 7.37, 11.5], [0.03, 11.88, 12.69], [0.06, 5.68, 12.74], [1.87, 5.73, 12.77], [0.02, 0.02, 12.81], [2.0, 8.63, 12.82], [0.04, 9.11, 12.83], [0.05, 14.69, 12.92], [0.0, 2.7, 12.96], [1.99, 7.28, 14.01], [0.03, 16.19, 14.05], [1.99, 10.22, 14.17], [1.97, 13.22, 14.29], [2.0, 4.53, 14.29], [1.99, 16.22, 14.41], [0.03, 10.26, 14.54], [1.99, 1.78, 14.57], [0.0, 6.37, 15.62], [0.05, 11.76, 15.66], [0.04, 17.34, 15.75], [2.0, 0.44, 15.77], [0.02, 9.05, 15.78], [1.87, 3.34, 15.81], [0.06, 3.39, 15.85], [0.03, 14.57, 15.9], [1.99, 1.68, 17.14], [2.02, 12.86, 17.19], [3.83, 12.91, 17.22], [1.98, 7.2, 17.26], [0.05, 15.81, 17.27], [2.0, 16.29, 17.28], [2.01, 4.49, 17.38], [1.96, 9.88, 17.41], [0.03, 14.46, 18.46], [1.99, 5.99, 18.5], [0.03, 0.02, 18.63], [0.01, 3.02, 18.75], [0.04, 11.71, 18.75], [0.03, 6.02, 18.86], [1.99, 0.05, 18.99], [0.03, 8.96, 19.03], [1.96, 13.55, 20.08], [2.01, 1.56, 20.11], [2.0, 7.14, 20.21], [0.05, 7.61, 20.22], [1.98, 16.22, 20.23], [3.83, 10.51, 20.27], [2.02, 10.56, 20.3], [1.99, 4.37, 20.35], [0.03, 8.85, 21.59], [0.06, 2.66, 21.64], [1.87, 2.71, 21.68], [0.02, 14.38, 21.71], [2.0, 5.61, 21.72], [0.04, 6.09, 21.74], [0.05, 11.66, 21.83], [0.0, 17.05, 21.87], [1.99, 4.26, 22.92], [0.03, 13.17, 22.95], [1.99, 7.2, 23.08], [1.97, 10.2, 23.2], [2.0, 1.51, 23.2], [1.99, 13.2, 23.32], [0.03, 7.23, 23.44], [1.99, 16.14, 23.48], [0.02, 3.38, 24.45], [0.02, 8.8, 24.4], [0.04, 14.35, 24.66], [2.02, 14.76, 24.68], [0.03, 6.11, 24.78], [1.87, 0.28, 24.73], [0.08, 0.41, 24.78], [0.02, 11.64, 24.71], [2.0, 16.06, 25.99], [1.96, 9.86, 25.95], [3.81, 9.81, 26.01], [2.01, 4.14, 26.15], [0.04, 12.75, 26.15], [2.0, 13.27, 26.22], [2.04, 1.36, 26.43], [1.96, 6.81, 26.6], [3.88, 11.36, 27.3], [2.04, 2.92, 27.36], [0.05, 14.21, 27.63], [0.05, 16.98, 27.63], [3.9, 8.63, 27.37], [0.08, 2.89, 27.81], [2.01, 14.11, 28.12], [0.02, 5.88, 28.52], [1.82, 10.22, 28.64], [2.04, 15.73, 28.97], [2.04, 3.89, 29.12], [0.15, 4.32, 29.17], [2.01, 12.76, 29.23], [0.81, 10.86, 43.48], [0.81, 7.96, 43.51], [2.76, 6.54, 42.23], [2.76, 9.38, 42.23], [0.81, 7.96, 40.77], [0.81, 10.85, 40.77], [2.76, 9.41, 39.39], [2.76, 6.51, 39.4], [0.81, 10.85, 37.98], [0.81, 7.95, 37.98], [2.76, 6.51, 36.57], [2.76, 9.4, 36.57], [0.81, 7.94, 35.15], [0.82, 10.86, 35.17], [2.78, 9.43, 33.84], [2.77, 6.55, 33.71], [0.85, 10.89, 32.41], [0.87, 7.87, 32.23], [2.85, 6.48, 30.9], [2.85, 9.37, 31.2], [0.81, 5.06, 43.48], [0.81, 2.17, 43.51], [2.76, 0.74, 42.23], [2.76, 3.59, 42.23], [0.81, 2.16, 40.77], [0.81, 5.06, 40.77], [2.76, 3.61, 39.39], [2.76, 0.71, 39.4], [0.81, 5.06, 37.98], [0.81, 2.16, 37.98], [2.76, 0.71, 36.57], [2.76, 3.61, 36.57], [0.8, 2.16, 35.16], [0.81, 5.08, 35.16], [2.76, 3.63, 33.83], [2.73, 0.71, 33.8], [0.8, 5.07, 32.37], [0.72, 2.06, 32.32], [2.7, 0.69, 31.02], [2.7, 3.56, 31.19], [0.81, 16.65, 43.48], [0.81, 13.75, 43.51], [2.76, 12.33, 42.23], [2.76, 15.17, 42.23], [0.81, 13.75, 40.77], [0.81, 16.64, 40.77], [2.76, 15.2, 39.39], [2.76, 12.3, 39.4], [0.81, 16.64, 37.98], [0.81, 13.75, 37.98], [2.76, 12.3, 36.57], [2.76, 15.2, 36.57], [0.81, 13.76, 35.17], [0.79, 16.63, 35.17], [2.75, 15.17, 33.74], [2.79, 12.32, 33.8], [0.76, 16.65, 32.41], [0.8, 13.81, 32.28], [2.79, 12.39, 31.11], [2.7, 15.29, 30.98]], "relaxed_positions_A": [[1.95, 6.06, 7.32], [0.1, 6.06, 6.89], [0.05, 0.1, 7.16], [1.99, 4.81, 8.53], [2.08, 15.55, 8.02], [3.83, 16.03, 8.3], [1.99, 10.42, 8.18], [0.03, 1.43, 8.42], [1.99, 1.82, 8.4], [1.99, 7.51, 8.46], [1.98, 12.9, 8.72], [3.88, 0.01, 9.6], [1.99, 9.19, 9.32], [0.03, 3.04, 9.62], [0.01, 6.18, 10.01], [0.08, 14.66, 9.79], [0.03, 9.15, 9.87], [1.99, 3.11, 9.99], [0.04, 11.99, 10.13], [1.95, 16.59, 11.23], [2.01, 4.55, 11.27], [2.0, 10.16, 11.23], [0.05, 10.58, 11.29], [1.98, 1.9, 11.25], [3.84, 13.51, 11.4], [2.03, 13.58, 11.4], [1.99, 7.37, 11.5], [0.03, 11.88, 12.69], [0.06, 5.68, 12.74], [1.87, 5.73, 12.77], [0.02, 0.02, 12.81], [2.0, 8.63, 12.82], [0.04, 9.11, 12.83], [0.05, 14.69, 12.92], [0.0, 2.7, 12.96], [1.99, 7.28, 14.01], [0.03, 16.19, 14.05], [1.99, 10.22, 14.17], [1.97, 13.22, 14.29], [2.0, 4.53, 14.29], [1.99, 16.22, 14.41], [0.03, 10.26, 14.54], [1.99, 1.78, 14.57], [0.0, 6.37, 15.62], [0.05, 11.76, 15.66], [0.04, 17.34, 15.75], [2.0, 0.44, 15.77], [0.02, 9.05, 15.78], [1.87, 3.34, 15.81], [0.06, 3.39, 15.85], [0.03, 14.57, 15.9], [1.99, 1.68, 17.14], [2.02, 12.86, 17.19], [3.83, 12.91, 17.22], [1.98, 7.2, 17.26], [0.05, 15.81, 17.27], [2.0, 16.29, 17.28], [2.01, 4.49, 17.38], [1.96, 9.88, 17.41], [0.03, 14.46, 18.46], [1.99, 5.99, 18.5], [0.03, 0.02, 18.63], [0.01, 3.02, 18.75], [0.04, 11.71, 18.75], [0.03, 6.02, 18.86], [1.99, 0.05, 18.99], [0.03, 8.96, 19.03], [1.96, 13.55, 20.08], [2.01, 1.56, 20.11], [2.0, 7.14, 20.21], [0.05, 7.61, 20.22], [1.98, 16.22, 20.23], [3.83, 10.51, 20.27], [2.02, 10.56, 20.3], [1.99, 4.37, 20.35], [0.03, 8.85, 21.59], [0.06, 2.66, 21.64], [1.87, 2.71, 21.68], [0.02, 14.38, 21.71], [2.0, 5.61, 21.72], [0.04, 6.09, 21.74], [0.05, 11.66, 21.83], [0.0, 17.05, 21.87], [1.99, 4.26, 22.92], [0.03, 13.17, 22.95], [1.99, 7.2, 23.08], [1.97, 10.2, 23.2], [2.0, 1.51, 23.2], [1.99, 13.2, 23.32], [0.03, 7.23, 23.44], [1.99, 16.14, 23.48], [0.02, 3.38, 24.46], [0.02, 8.8, 24.4], [0.04, 14.34, 24.67], [2.01, 14.76, 24.67], [0.03, 6.11, 24.78], [1.88, 0.27, 24.73], [0.09, 0.4, 24.79], [0.03, 11.63, 24.72], [2.01, 16.06, 25.99], [1.96, 9.85, 25.95], [3.82, 9.82, 26.01], [2.01, 4.13, 26.18], [0.04, 12.75, 26.16], [2.0, 13.26, 26.21], [2.04, 1.35, 26.45], [1.96, 6.81, 26.59], [3.89, 11.36, 27.31], [2.04, 2.91, 27.38], [0.06, 14.21, 27.61], [0.06, 16.99, 27.62], [3.9, 8.64, 27.38], [0.08, 2.89, 27.85], [2.02, 14.12, 28.12], [0.0, 5.87, 28.51], [1.84, 10.22, 28.63], [2.04, 15.75, 28.95], [2.04, 3.87, 29.15], [0.15, 4.33, 29.2], [1.99, 12.76, 29.21], [0.8, 10.86, 43.51], [0.8, 7.97, 43.54], [2.75, 6.54, 42.26], [2.75, 9.39, 42.26], [0.8, 7.96, 40.8], [0.8, 10.86, 40.8], [2.75, 9.41, 39.42], [2.75, 6.51, 39.42], [0.8, 10.86, 38.01], [0.8, 7.96, 38.01], [2.75, 6.51, 36.6], [2.75, 9.41, 36.6], [0.8, 7.94, 35.17], [0.81, 10.88, 35.19], [2.77, 9.43, 33.86], [2.76, 6.52, 33.73], [0.83, 10.88, 32.42], [0.85, 7.89, 32.32], [2.84, 6.49, 30.95], [2.84, 9.38, 31.22], [0.8, 5.07, 43.51], [0.8, 2.17, 43.54], [2.75, 0.75, 42.26], [2.75, 3.6, 42.26], [0.8, 2.17, 40.8], [0.8, 5.07, 40.8], [2.75, 3.62, 39.42], [2.75, 0.72, 39.42], [0.8, 5.07, 38.01], [0.8, 2.17, 38.01], [2.75, 0.72, 36.6], [2.75, 3.62, 36.6], [0.79, 2.17, 35.19], [0.8, 5.07, 35.21], [2.75, 3.64, 33.83], [2.72, 0.7, 33.83], [0.79, 5.07, 32.38], [0.71, 2.07, 32.4], [2.69, 0.71, 31.07], [2.7, 3.56, 31.19], [0.8, 16.66, 43.51], [0.8, 13.76, 43.54], [2.75, 12.34, 42.26], [2.75, 15.18, 42.26], [0.8, 13.76, 40.8], [0.8, 16.65, 40.8], [2.75, 15.21, 39.42], [2.75, 12.3, 39.42], [0.8, 16.65, 38.01], [0.8, 13.75, 38.01], [2.75, 12.31, 36.6], [2.75, 15.2, 36.6], [0.8, 13.77, 35.18], [0.78, 16.61, 35.2], [2.73, 15.19, 33.74], [2.78, 12.31, 33.81], [0.75, 16.66, 32.4], [0.76, 13.81, 32.3], [2.78, 12.4, 31.11], [2.67, 15.31, 30.97]], "largest_force_eV_per_A": 0.038}, "notes_on_the_results": {"warnings": ["BaTi₂O₅'s bare levels, and so the dipole, are those of its partly filled plane, and may be far from a real surface's. So may the line-up, where the crystals hardly bond."]}, "run_times": ["structure search with the learned potential PET-MAD and D3 (180 atoms): 954 s on 16 vCPUs (AMD EPYC).", "r²SCAN+rVV10 potentials and edges of a bulk crystal in our DFT code (24 atoms): 16 s on 16 vCPUs (AMD EPYC).", "HSE06 band edges of a bulk crystal in our DFT code (24 atoms): 11 s on 60 vCPUs (AMD EPYC).", "r²SCAN+rVV10 relaxation of a slab in our DFT code, 7 runs (60 to 180 atoms): 126 to 2,843 s each on 16 vCPUs (AMD EPYC, Intel Xeon).", "r²SCAN+rVV10 single point of a slab in our DFT code, 3 runs (180 atoms): 185 to 218 s each on 60 vCPUs (AMD EPYC, Intel Xeon).", "r²SCAN+rVV10 single point of a slab in our DFT code, 4 runs (60 to 120 atoms): 118 to 156 s each on 16 vCPUs (AMD EPYC, Intel Xeon)."]}